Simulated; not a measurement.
{"formula": "KGdSiTe4", "space_group": "P2_1", "property": "band gap", "method": {"name": "HSE06, without phonons or spin–orbit coupling, but for the values that name the coupling", "program": "dft", "known_error": "In our tests on 150 semiconductors to which it gave 1 to 4 eV, HSE06 missed the measured gap by 0.3 eV on average, and was up to about 1 eV too narrow in ionic ones."}, "notes": ["That is with the moments along c, and is only an estimate, since a magnet's band edges may be other states in the two methods.", "The remaining notes are on the crystal's structure and ground state.", "r²SCAN+rVV10 can choose the wrong magnetic order, or give one to a crystal that really has none."], "caution": "The crystal's structure or ground state is in some doubt; see the notes after the results.", "structure": {"cell": {"a": 7.189, "b": 7.546, "c": 9.318, "beta": 107.84}, "sites": [["K", "2a", 0.2381, 0, 0.0578], ["Gd", "2a", 0.2332, 0.9982, 0.5533], ["Si", "2a", 0.2187, 0.4597, 0.3224], ["Te", "2a", 0.0124, 0.735, 0.2865], ["Te", "2a", 0.0395, 0.7222, 0.731], ["Te", "2a", 0.4185, 0.4539, 0.1473], ["Te", "2a", 0.432, 0.3945, 0.585]], "relaxed_in": "r²SCAN+rVV10", "starting_structure": "a guess, made by putting other elements into another crystal's structure, and relaxing or resizing it with learned potentials"}, "values": {"band_gap_eV": 1.82, "gap_type": "direct", "valence_top_at": "Γ", "conduction_bottom_at": "Γ", "least_direct_gap_eV": 1.82, "band_gap_with_spin_orbit_eV": 1.58}, "ground_state": {"method": "r²SCAN+rVV10", "program": "dft", "energy_above_hull_meV_per_atom": 10, "band_gap_eV": 1.43, "band_gap_with_spin_orbit_eV": 1.19, "magnetic_order": "ferromagnetic", "kind_of_order_is_decided_in_this_method": false}, "notes_on_the_results": {"notes": ["Both edges belong to the majority spin.", "The gap with spin–orbit coupling is HSE06's, less the 0.24 eV that the coupling takes from the gap in r²SCAN+rVV10 on this structure.", "The remaining notes are on the crystal's structure and ground state.", "The magnetic order is undecided, since the lowest states are too close to rank with confidence.", "The gap depends on the order: in r²SCAN+rVV10 and on the same k-points, another state, with opposed spins and no net moment, has a gap that is 0.10 eV wider."]}, "run_times": {"this_property": ["HSE06 single point with band energies (14 atoms, 20 k-points, bands at 7 k-points, spin-polarised): 1.9 min on 16 vCPUs (Intel Xeon).", "PBEsol+U single point (14 atoms, 6 k-points, spin-polarised): 19 s on 4 vCPUs (Intel Xeon).", "HSE06 single point (14 atoms, 20 k-points, spin-polarised): 71 s on 16 vCPUs (Intel Xeon).", "Together these used 51 vCPU-minutes."]}}